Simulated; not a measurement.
{"formula": "PtSiS", "space_group": "P2_13", "property": "effective masses", "method": {"name": "r²SCAN without spin–orbit coupling or phonons, as the bare bands' conductivity masses, averaged over each edge's carriers at 300 K", "program": "The DFT code and BoltzTraP2 26.3.1", "known_error": "In our tests against HSE06 with spin–orbit coupling, r²SCAN's mean masses were 8% off for the electrons of 12 semiconductors and 13% off for the holes of nine, which were mostly too light."}, "notes": ["The distance to the next band is the least at one k-point, among the states within 0.1 eV of the edge.", "Coordinates of k are in the reciprocal axes of the conventional cell.", "The remaining notes are on the crystal's structure and ground state.", "The gap in r²SCAN is typically 20 to 30% too narrow, by our tests."], "values": {"electron_mass_mₑ": 1.4, "electron_density_of_states_mass_mₑ": 6.3, "effective_density_of_conduction_states_at_300_K_per_cm3": 3.9e+20, "conduction_bottom_at": "near k = (0.3, 0, 0)", "distance_to_the_next_conduction_band_eV": 0.27, "hole_mass_mₑ": 0.38, "hole_density_of_states_mass_mₑ": 2.2, "effective_density_of_valence_states_at_300_K_per_cm3": 8.2e+19, "valence_top_at": "near k = (0.4, 0.4, 0)", "distance_to_the_next_valence_band_eV": 0.06}, "structure": {"cell": {"a": 5.808}, "sites": [["Pt", "4a", 0.2597, 0.2597, 0.2597], ["Si", "4a", 0.8574, 0.8574, 0.8574], ["S", "4a", 0.6374, 0.6374, 0.6374]], "relaxed_in": "r²SCAN", "starting_structure": "a guess, made by putting other elements into another crystal's structure, and relaxing or resizing it with learned potentials"}, "ground_state": {"method": "r²SCAN", "program": "dft", "energy_above_hull_meV_per_atom": 36, "magnetic_order": "none"}, "notes_on_the_results": {"notes": ["The remaining notes are on the crystal's structure and ground state.", "The crystal lies 36 meV per atom above another structure of this formula, one built by analogy with a form of PtGeS, in space group Pca2_1."]}, "run_times": {"this_property": ["r²SCAN single point with band energies, 2 runs (12 atoms, 54 k-points): 6 s (bands at 2 k-points) and 9 s (bands at 22 k-points) on 4 vCPUs (AMD EPYC).", "r²SCAN single point with band energies, 5 runs (12 atoms, 54 k-points): from 11 s (bands at 252 k-points) to 24 s (bands at 320 k-points) on 16 vCPUs, summing to 86 s.", "BoltzTraP2, band interpolation and Boltzmann transport (12 atoms, 6 bands, 625 irreducible k-points): 13 s on 4 vCPUs (AMD EPYC).", "Together these used 25 vCPU-minutes."]}}